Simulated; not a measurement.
{"formula": "Y3Cu6Ga5", "space_group": "Immm", "property": "Bader charges", "method": {"name": "r²SCAN, with Bader's analysis of the density", "program": "our DFT code", "known_error": "In our tests on over 100 crystals, our DFT code's and VASP's mean charges of an element differed by 0.01 e in the median, and by about 0.3 e at most, in perchlorates, where our DFT code's match a calculation with all the electrons."}, "notes": ["Sites are numbered by element in the order of the structure's list, and are given only where an element's atoms differ by 0.05 e or more.", "A Bader charge is not an oxidation state: in a salt it's usually smaller, and in an alloy it also counts how the atoms share the space.", "Our own script averages the atoms' charges, and gives any maximum of the density on a bond between two like atoms of a non-metal or metalloid to those atoms.", "Electrons between the atoms, as in an electride, count as an atom's unless the density has a maximum there."], "values": {"mean_charges_e": {"Y": 1.67, "Cu": -0.47, "Ga": -0.43}, "charges_of_unlike_sites_e": {"Cu1": -0.33, "Cu2": -0.55, "Ga1": -0.18, "Ga2": -0.49}, "mean_basin_volumes_Å3": {"Y": 15.2, "Cu": 15.6, "Ga": 18.2}}, "structure": {"cell": {"a": 4.255, "b": 8.633, "c": 12.55}, "sites": [["Y", "2a", 0, 0, 0], ["Y", "4i", 0, 0, 0.3006], ["Cu", "4h", 0, 0.1866, 0.5], ["Cu", "8l", 0, 0.281, 0.1313], ["Ga", "2d", 0.5, 0, 0.5], ["Ga", "8l", 0, 0.3536, 0.3392]], "relaxed_in": "r²SCAN", "starting_structure": "a guess, made by putting other elements into another crystal's structure, and relaxing or resizing it with learned potentials"}, "ground_state": {"method": "r²SCAN", "program": "our DFT code", "energy_above_hull_meV_per_atom": 10, "magnetic_order": "none"}, "run_times": {"this_property": ["Our DFT code, r²SCAN single point with Bader charges (14 atoms, 400 k-points): 20 s on 16 vCPUs (AMD EPYC)."]}}